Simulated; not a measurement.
{"subject": "Diffusion of S in place of Si, with one Si vacancy, along the coincidence interface of tetragonal WSi2(110) with Si-terminated 3C-SiC(111)", "series": ["Vacancies, alone or with a guest, diffusing along the coincidence interface of tetragonal WSi2(110) with Si-terminated 3C-SiC(111), in which the moving element changes", "Diffusion of S in place of Si, with one Si vacancy, along interfaces of WSi2 (C11b), in which the liner or cap changes"], "method": "Plane-wave PAW r²SCAN, at a cutoff of 390 eV, with no spin–orbit coupling, zero-point energy, tunnelling or entropy. The periodic cell has 144 sites and one defect, 9.0 Å from its images. Its size is fixed, as are the atoms at its second interface, 13.6 Å away through the WSi2 and 10.5 Å on the other side. The perfect crystal's cell has 81 sites, and meshes that are about as dense. The perfect crystal's lowest form was also relaxed in r²SCAN in a cell of 432 sites. That changes its lowest energy by -0.25 eV in r²SCAN, -0.20 eV in PBEsol and -0.20 eV in RPBE, and the segregation energies count from there. The perfect crystal's barriers are still the smaller cell's. A learned potential proposed the defect's forms and the hops between them, some of several atoms at once, from 4.5 Å into the WSi2, where heights are negative, to 1.0 Å beyond the interface. Any Si site of the SiC in that zone counted as the wire's do. The guest wasn't tried on the other sites of the SiC or inside that, where it may lie lower. An optimiser of ours then relaxed on r²SCAN's forces the forms that might be lowest, and the forms and saddles of the lowest routes, aiming at 0.03 eV/Å, on 6 k-points and with a Gaussian smearing of 0.25 eV. Those runs had no spin. It passed by those of the host's hops that the potential, corrected by the case's DFT results, put about 0.3 eV or more under their route's top. For some lesser hop it found only a path that stays under the route's top, and no saddle. Hops in which atoms pass from site to site in a ring round the cell, or that take an antisite about half its width from the rest of the defect, were left out. Each relaxed hop was traced from end to end, in steps that move no atom by more than about 1 Å, so a short one may have no points but its ends and its top. No frequencies were calculated. Each energy is a single point on 35 k-points, with a search for lower electronic states, extrapolated from a smearing of 0.15 eV. There the program solves a few k-points and interpolates to the rest, and the search's trials take a coarser mesh. The other methods are such single points on r²SCAN's deciding structures, on 35 k-points, scaled to their own volume of WSi2: PBEsol (390 eV, lengths × 0.9988) and RPBE (390 eV, lengths × 1.011). Lengths, charges and moments are r²SCAN's. A route is a chain of hops that carries S on without end, at least partly along the named direction, and its migration barrier is its highest point over that defect's lowest form. A guest and its vacancy or extra atom travel together, within about half the cell's width, so routes on which they part are left out. Of the host's atoms only Si was sent from site to site, so forms and routes with antisites weren't sought, though any that turned up count. They could raise or lower the barrier. Each migration barrier counts from the lowest state in its own cell, so where the interface binds the mover it can have a higher one than the crystal and still carry more.", "known_errors": "In random cases without a gap, a second search, twice as hard and on another potential, changed the easiest direction's value by 0.03 eV on average (2% of the mean value), and by over 0.1 eV in 4 of 32, and the other direction's by 0.02 eV on average (1% of the mean value), and by over 0.1 eV in 3 of 32. In tests, mostly of metals' grain boundaries, a new search in a cell of about twice the area changed the easiest direction's value by 0.15 eV on average (8% of the mean value), and by over 0.1 eV in 7 of 12, and the other direction's by 0.13 eV on average (6% of the mean value), and by over 0.1 eV in 3 of 11. One ordered boundary or interface at 0 K isn't a real one, which is more disordered and has many routes. In MoSi2 and WSi2 a defect's energy can converge slowly with the cell's size. So a weak binding's sign may differ at a lower coverage. ", "lab_check": "This sort missed its lab check, of activation energies along wires' interfaces. Differences between liners or caps were off by 0.39 eV, or 128% of their measured size. Real liners and caps are often amorphous, and ours are crystals.", "clean_interface": {"method": "r²SCAN", "surface_cells_of_wire_and_partner": [4, 9], "angle_between_their_shortest_lattice_vectors_deg": 0.2, "wire_strain_percent": 0, "partner_principal_strains_percent": [-1.7, -2.5], "wire_thickness_A": 13.6, "partner_thickness_A": 10.5, "wire_atoms_in_a_full_layer": 12, "wire_atoms_added_at_the_interface": 0, "wires_outer_layers": [{"atoms": 12, "spacing_from_the_partners_first_layer_A": 2.44}], "pairs_across_the_interface": {"Si-C": {"shortest_A": 3.12}, "Si-Si": {"shortest_A": 2.34, "within_2.66_A": {"pairs_per_nm2": 2.8, "mean_A": 2.35}}, "W-C": {"shortest_A": 3.35}, "W-Si": {"shortest_A": 2.52, "within_3.28_A": {"pairs_per_nm2": 9.9, "mean_A": 2.79}}}, "work_of_separation_J_m2": 3.45, "work_of_parting_one_layer_within_the_wire_J_m2": 3.96, "found_by": "learned potentials' searches over translations and the number of the wire's formula units, with the lowest forms relaxed in r²SCAN. The orientation and termination were chosen, and the interface was kept sharp."}, "doubts": ["Some of these results are doubtful; see the notes after them."], "in_the_perfect_crystal": [{"defect": "S in place of Si, with one Si vacancy", "searched": {"PET-MAD": {"starts": 42, "forms": 12, "paths": 23}, "r²SCAN": {"forms": 3, "paths": 2, "further_tops_looked_at": 1}}, "forms": [{"form": "A", "S": {"neighbours_A": {"W": [2.46, 2.46, 2.47, 2.47]}, "next_atom_beyond_those_A": 2.88, "Voronoi_volume_A3": 15.8, "from_the_nearest_Si_site_A": 0.39, "Bader_charge_e": -0.94}, "emptiest_Si_site_before_it_was_emptied": {"neighbours_A": {"Si": [2.58, 2.63, 2.63, 2.63, 2.63, 3.21, 3.21, 3.21, 3.21], "W": [2.61, 2.61, 2.61, 2.61, 2.61]}, "next_atom_beyond_those_A": 4.12, "Voronoi_volume_A3": 13.4}, "nearest_atom_to_that_site_now_A": 2.19, "S_to_that_A": 2.19, "over_the_lowest_form_eV": {"r²SCAN": 0.0}}, {"form": "B", "S": {"neighbours_A": {"W": [2.42, 2.58, 2.58, 2.58, 2.86], "Si": [2.65, 2.66, 2.7, 2.86, 3.03, 3.03]}, "next_atom_beyond_those_A": 3.38, "Voronoi_volume_A3": 15.2, "from_the_nearest_Si_site_A": 0.24, "Bader_charge_e": -0.89}, "emptiest_Si_site_before_it_was_emptied": {"neighbours_A": {"Si": [2.58, 2.63, 2.63, 2.63, 2.63, 3.21, 3.21, 3.21, 3.21], "W": [2.61, 2.61, 2.61, 2.61, 2.61]}, "next_atom_beyond_those_A": 4.12, "Voronoi_volume_A3": 13.4}, "nearest_atom_to_that_site_now_A": 2.41, "S_to_that_A": 2.41, "over_the_lowest_form_eV": {"r²SCAN": 0.41}}, {"form": "C", "S": {"neighbours_A": {"W": [2.52, 2.52, 2.56, 2.56, 2.66], "Si": [2.61, 2.68, 2.68, 2.76, 2.76]}, "next_atom_beyond_those_A": 3.23, "Voronoi_volume_A3": 13.8, "from_the_nearest_Si_site_A": 0.09, "Bader_charge_e": -0.95}, "emptiest_Si_site_before_it_was_emptied": {"neighbours_A": {"Si": [2.58, 2.63, 2.63, 2.63, 2.63, 3.21, 3.21, 3.21, 3.21], "W": [2.61, 2.61, 2.61, 2.61, 2.61]}, "next_atom_beyond_those_A": 4.12, "Voronoi_volume_A3": 13.4}, "nearest_atom_to_that_site_now_A": 2.43, "S_to_that_A": 3.16, "over_the_lowest_form_eV": {"r²SCAN": 0.57}}], "main_hops": [{"hop": 1, "between_forms": ["B", "B"], "atoms_that_move_A": [["S", 2.19]], "S_at_the_top": {"neighbours_A": {"Si": [2.35, 2.36], "W": [2.37, 2.37]}, "next_atom_beyond_those_A": 2.74, "Voronoi_volume_A3": 16.3, "Bader_charge_e": -1.08}, "top_over_its_two_ends_eV": {"r²SCAN": [0.72, 0.72]}, "top_over_the_lowest_form_eV": {"r²SCAN": 1.13}}, {"hop": 2, "between_forms": ["B", "C"], "atoms_that_move_A": [["Si", 2.45]], "Si_at_the_top": {"neighbours_A": {"Si": [2.36, 2.37], "W": [2.38, 2.4]}, "next_atom_beyond_those_A": 2.84, "Voronoi_volume_A3": 16.4, "Bader_charge_e": 0.05}, "top_over_its_two_ends_eV": {"r²SCAN": [0.87, 0.71]}, "top_over_the_lowest_form_eV": {"r²SCAN": 1.28}}], "lowest_route_in_any_direction": {"hops_in_a_repeat": 10, "repeat_A": 4.54, "highest_hop": 2, "migration_barrier_eV": {"r²SCAN": 1.28, "PBEsol": 1.22, "RPBE": 1.17}}}], "at_the_interface": [{"defect": "S in place of Si, with one Si vacancy", "searched": {"PET-MAD": {"starts": 176, "forms": 147, "paths": 234}, "r²SCAN": {"forms": 28, "paths": 15, "further_tops_looked_at": 6}}, "forms": [{"form": "A", "S": {"height_A": -0.68, "neighbours_A": {"Si": [2.18, 2.83, 2.86], "W": [2.56, 2.56, 2.69]}, "next_atom_beyond_those_A": 3.04, "Voronoi_volume_A3": 17.0, "from_the_nearest_Si_site_A": 0.31, "Bader_charge_e": -1.17}, "emptiest_Si_site_before_it_was_emptied": {"height_A": -1.25, "neighbours_A": {"Si": [2.57, 2.57, 2.6, 2.65, 2.89, 2.93, 3.16, 3.2], "W": [2.61, 2.61, 2.62, 2.63], "C": [3.15]}, "next_atom_beyond_those_A": 3.5, "Voronoi_volume_A3": 14.3}, "nearest_atom_to_that_site_now_A": 1.52, "S_to_that_A": 2.6, "host_atoms_well_off_their_sites": 1, "over_the_lowest_form_eV": {"r²SCAN": 0.0}}, {"form": "B", "S": {"height_A": -0.73, "neighbours_A": {"Si": [2.14], "W": [2.35, 2.42]}, "next_atom_beyond_those_A": 3.0, "Voronoi_volume_A3": 18.7, "from_the_nearest_Si_site_A": 1.35, "Bader_charge_e": -1.18}, "emptiest_Si_site_before_it_was_emptied": {"height_A": -1.23, "neighbours_A": {"W": [2.59, 2.62, 2.62, 2.64], "Si": [2.6, 2.6, 2.62, 2.63, 2.89, 2.89]}, "next_atom_beyond_those_A": 3.19, "Voronoi_volume_A3": 14.5}, "nearest_atom_to_that_site_now_A": 1.51, "S_to_that_A": 1.51, "over_the_lowest_form_eV": {"r²SCAN": 0.04}}, {"form": "C", "S": {"height_A": -0.67, "neighbours_A": {"Si": [2.17, 2.83, 2.89], "W": [2.57, 2.57, 2.76]}, "next_atom_beyond_those_A": 3.04, "Voronoi_volume_A3": 17.5, "from_the_nearest_Si_site_A": 0.35, "Bader_charge_e": -1.16}, "emptiest_Si_site_before_it_was_emptied": {"height_A": -1.25, "neighbours_A": {"Si": [2.57, 2.57, 2.6, 2.65, 2.89, 2.93, 3.16, 3.2], "W": [2.61, 2.61, 2.62, 2.63], "C": [3.15]}, "next_atom_beyond_those_A": 3.5, "Voronoi_volume_A3": 14.3}, "nearest_atom_to_that_site_now_A": 2.41, "S_to_that_A": 2.53, "over_the_lowest_form_eV": {"r²SCAN": 0.06}}, {"form": "D", "S": {"height_A": -0.77, "neighbours_A": {"Si": [2.15, 2.84, 2.88], "W": [2.54, 2.55, 2.68]}, "next_atom_beyond_those_A": 2.97, "Voronoi_volume_A3": 17.0, "from_the_nearest_Si_site_A": 0.29, "Bader_charge_e": -1.16}, "emptiest_Si_site_before_it_was_emptied": {"height_A": -1.23, "neighbours_A": {"Si": [2.57, 2.6, 2.62, 2.66, 2.86, 2.88], "W": [2.59, 2.63, 2.63, 2.64]}, "next_atom_beyond_those_A": 3.19, "Voronoi_volume_A3": 14.4}, "nearest_atom_to_that_site_now_A": 2.39, "S_to_that_A": 2.61, "over_the_lowest_form_eV": {"r²SCAN": 0.34}}, {"form": "E", "S": {"height_A": -1.33, "neighbours_A": {"W": [2.49, 2.56, 2.57, 2.6], "Si": [2.57, 2.69, 2.76, 2.95, 2.96, 3.11]}, "next_atom_beyond_those_A": 3.2, "Voronoi_volume_A3": 15.9, "from_the_nearest_Si_site_A": 0.1, "Bader_charge_e": -0.92}, "emptiest_Si_site_before_it_was_emptied": {"height_A": -1.04, "neighbours_A": {"Si": [2.34, 2.63, 2.66, 2.66, 2.72], "W": [2.6, 2.62, 2.62, 2.78]}, "next_atom_beyond_those_A": 3.31, "Voronoi_volume_A3": 14.5}, "nearest_atom_to_that_site_now_A": 2.24, "S_to_that_A": 2.68, "over_the_lowest_form_eV": {"r²SCAN": 1.87}}], "main_hops": [{"hop": 1, "between_forms": ["one that isn't listed", "E"], "atoms_that_move_A": [["Si", 2.4]], "Si_at_the_top": {"height_A": -1.39, "neighbours_A": {"W": [2.38, 2.43, 2.75], "Si": [2.46, 2.61, 2.86]}, "next_atom_beyond_those_A": 3.02, "Voronoi_volume_A3": 16.8, "Bader_charge_e": 0.0}, "top_over_the_lowest_form_eV": {"r²SCAN": 2.2}}, {"hop": 2, "between_forms": ["one that isn't listed", "one that isn't listed"], "atoms_that_move_A": [["Si", 2.64], ["Si", 1.3]], "Si_at_the_top": {"height_A": -1.38, "neighbours_A": {"W": [2.38, 2.43, 2.79], "Si": [2.45, 2.61, 2.92]}, "next_atom_beyond_those_A": 3.04, "Voronoi_volume_A3": 17.1, "Bader_charge_e": 0.01}, "top_over_the_lowest_form_eV": {"r²SCAN": 2.21}}, {"hop": 3, "between_forms": ["D", "E"], "atoms_that_move_A": [["S", 2.64]], "S_at_the_top": {"height_A": -1.23, "neighbours_A": {"W": [2.36, 2.4, 2.79], "Si": [2.58, 2.82, 2.86, 2.87]}, "next_atom_beyond_those_A": 3.0, "Voronoi_volume_A3": 16.8, "Bader_charge_e": -0.94}, "top_over_its_two_ends_eV": {"r²SCAN": [1.89, 0.36]}, "top_over_the_lowest_form_eV": {"r²SCAN": 2.23}}], "lowest_route_along_[-111]": {"hops_in_a_repeat": 18, "repeat_A": {"[-111]": 4.46, "the normal to [-111]": 7.85}, "highest_hop": 3, "migration_barrier_eV": {"r²SCAN": 2.23, "PBEsol": 1.82, "RPBE": 1.98}}, "lowest_route_along_the_normal_to_[-111]": {"hops_in_a_repeat": 18, "repeat_A": {"[-111]": 4.46, "the normal to [-111]": 7.85}, "highest_hop": 3, "migration_barrier_eV": {"r²SCAN": 2.23, "PBEsol": 1.82, "RPBE": 1.98}}}], "result": {"in the perfect crystal": {"migration_barrier_eV": {"r²SCAN": 1.28, "PBEsol": 1.22, "RPBE": 1.17}}, "along [-111]": {"migration_barrier_eV": {"r²SCAN": 2.23, "PBEsol": 1.82, "RPBE": 1.98}}, "along the normal to [-111]": {"migration_barrier_eV": {"r²SCAN": 2.23, "PBEsol": 1.82, "RPBE": 1.98}}, "segregation_energy_eV_negative_if_bound": {"r²SCAN": -1.57, "PBEsol": -1.15, "RPBE": -1.35}, "easiest_top_over_the_lowest_state_in_the_perfect_crystal_eV": {"r²SCAN": 0.66, "PBEsol": 0.67, "RPBE": 0.64}, "easiest_direction_less_the_perfect_crystal_eV": {"r²SCAN": 0.95, "PBEsol": 0.6, "RPBE": 0.82}, "agreement": "The methods agree on the sign. In r²SCAN, PBEsol and RPBE the migration barrier is higher along the interface. They span 0.35 eV, or 37% of the largest.", "with_the_segregation_energy_counted": {"about": "That difference plus the segregation energy is the change in the activation energy of the flux that this defect carries, while it's dilute and in equilibrium with the perfect crystal. A strongly bound one soon fills its sites, and then gains less. Another defect may carry more.", "easiest_direction_less_the_perfect_crystal_eV": {"r²SCAN": -0.62, "PBEsol": -0.55, "RPBE": -0.53}, "agreement": "The methods agree on the sign. In r²SCAN, PBEsol and RPBE that flux has a lower activation energy along the interface. They span 0.09 eV, or 15% of the largest."}, "log10_rates": {"about": "The common logarithm of (kT/h) exp(−E/kT), per second, with that migration barrier as E. The prefactor is assumed, and entropies and correlation are left out, so it may be off by a few powers of ten. It's for a defect that is already there.", "at_100_C": {"easiest direction": {"r²SCAN": -17.2, "PBEsol": -11.7, "RPBE": -13.9, "spread": 5.5}, "perfect crystal": {"r²SCAN": -4.4, "PBEsol": -3.6, "RPBE": -2.9, "spread": 1.5}}, "at_400_C": {"easiest direction": {"r²SCAN": -3.5, "PBEsol": -0.5, "RPBE": -1.7, "spread": 3.0}, "perfect crystal": {"r²SCAN": 3.6, "PBEsol": 4.0, "RPBE": 4.4, "spread": 0.8}}}}, "structures": {"of": "S in place of Si, with one Si vacancy, at the interface, relaxed in r²SCAN", "cell_A": [[9.0288, 0.0, 0.0], [4.4595, 7.8506, 0.0], [-0.4558, -0.2653, 24.1476]], "interface_at_z_A": 12.07, "symbols": "W W W W C C C C C C C C C Si Si Si Si Si Si Si Si Si Si Si Si Si Si Si Si Si W W W W W W W W W W W W W W W W W W W W C C C C C C C C C C C C C C C C C C C C C C C C C C C Si Si Si Si Si Si Si Si Si Si Si Si Si Si Si Si Si Si Si Si Si Si Si Si Si Si Si Si Si Si Si Si Si Si Si Si Si Si Si Si Si Si Si Si Si Si Si Si Si Si Si Si Si Si Si Si Si Si Si Si Si Si Si Si Si S", "lowest_form_A": [[4.33, 6.92, 23.63], [8.86, 6.91, 23.81], [2.11, 2.98, 23.67], [6.63, 2.96, 23.63], [2.96, 1.75, 21.63], [5.84, 6.93, 21.57], [4.42, 4.32, 21.44], [8.98, 1.72, 21.37], [11.99, 6.95, 21.57], [10.49, 4.32, 21.63], [5.99, 1.76, 21.57], [8.92, 6.94, 21.58], [7.39, 4.27, 21.57], [2.11, 0.34, 23.69], [8.91, 1.68, 23.25], [6.67, 0.38, 23.74], [4.36, 1.64, 23.59], [4.37, 4.3, 23.32], [11.08, 5.6, 23.59], [8.84, 4.28, 23.69], [6.62, 5.6, 23.7], [4.47, 2.59, 20.88], [2.95, -0.04, 21.0], [5.92, 5.2, 20.88], [1.47, 2.6, 20.88], [-0.06, -0.04, 20.83], [2.94, 5.22, 20.88], [7.45, 2.58, 20.83], [5.97, -0.03, 20.99], [8.93, 5.2, 21.0], [5.95, 5.21, 1.79], [10.46, 5.21, 1.8], [3.72, 1.28, 1.8], [8.24, 1.28, 1.81], [7.1, 3.25, 4.05], [2.59, 3.25, 4.03], [9.34, 7.18, 4.07], [4.82, 7.17, 4.04], [8.26, 1.29, 6.31], [3.75, 1.27, 6.3], [10.48, 5.22, 6.3], [5.98, 5.22, 6.27], [4.84, 7.18, 8.51], [9.36, 7.18, 8.62], [2.64, 3.26, 8.46], [7.13, 3.24, 8.53], [5.91, 5.21, 10.61], [10.65, 5.11, 10.81], [3.7, 1.43, 10.86], [8.35, 1.18, 10.82], [7.44, 4.31, 13.85], [5.91, 1.69, 13.96], [8.89, 6.94, 13.94], [4.39, 4.3, 13.84], [2.9, 1.72, 14.09], [5.9, 6.96, 13.87], [10.42, 4.33, 14.07], [8.91, 1.7, 14.07], [11.91, 6.93, 13.94], [7.4, 6.06, 16.47], [5.92, 3.46, 16.43], [4.44, 0.82, 16.53], [4.4, 6.06, 16.43], [2.93, 3.47, 16.51], [1.42, 0.82, 16.52], [10.41, 6.09, 16.52], [8.92, 3.46, 16.52], [7.42, 0.82, 16.5], [2.93, -0.04, 19.08], [5.92, 5.2, 18.99], [4.44, 2.57, 19.0], [-0.07, -0.05, 18.96], [2.9, 5.21, 19.0], [1.44, 2.59, 19.0], [5.96, -0.03, 19.08], [8.92, 5.19, 19.07], [7.43, 2.58, 18.96], [8.2, 6.52, 1.82], [5.9, 7.83, 1.75], [3.7, 6.51, 1.73], [10.45, 7.83, 1.81], [5.97, 2.61, 1.73], [3.69, 3.89, 1.69], [1.47, 2.6, 1.7], [8.21, 3.87, 1.75], [9.36, 4.56, 4.03], [7.08, 5.86, 4.03], [4.84, 4.56, 4.01], [11.6, 5.86, 4.03], [7.14, 0.64, 4.04], [4.85, 1.94, 4.04], [2.62, 0.64, 4.03], [9.37, 1.94, 4.04], [1.48, 2.59, 6.3], [8.24, 3.9, 6.31], [6.0, 2.6, 6.33], [3.72, 3.9, 6.28], [3.71, 6.53, 6.3], [6.0, -0.03, 6.36], [8.24, 6.53, 6.33], [1.5, -0.02, 6.31], [2.63, 0.66, 8.67], [9.39, 1.95, 8.61], [7.15, 0.64, 8.67], [4.88, 1.94, 8.64], [4.85, 4.54, 8.49], [11.62, 5.86, 8.59], [9.42, 4.49, 8.63], [7.1, 5.9, 8.53], [1.63, -0.17, 10.85], [3.75, 6.53, 10.83], [5.97, -0.0, 10.96], [6.2, 2.66, 10.89], [3.81, 3.88, 10.74], [8.28, 5.41, 10.68], [8.98, 5.2, 13.29], [7.42, 2.52, 13.28], [5.94, -0.05, 13.34], [5.91, 5.2, 13.15], [4.36, 2.5, 13.26], [2.96, 0.05, 13.28], [2.82, 5.18, 13.25], [1.39, 2.58, 13.57], [-0.11, 0.02, 13.26], [8.9, 6.94, 15.84], [7.44, 4.32, 15.79], [5.92, 1.7, 15.84], [5.9, 6.95, 15.79], [4.41, 4.32, 15.76], [2.93, 1.71, 15.93], [11.92, 6.94, 15.83], [10.43, 4.34, 15.92], [8.93, 1.7, 15.92], [4.44, 0.82, 18.41], [7.42, 6.07, 18.38], [5.93, 3.46, 18.32], [1.44, 0.83, 18.39], [4.41, 6.07, 18.32], [2.94, 3.47, 18.37], [7.44, 0.83, 18.37], [10.41, 6.08, 18.41], [8.94, 3.46, 18.39], [1.36, 2.63, 11.39]], "top_of_the_easiest_route_A": [[4.33, 6.92, 23.63], [8.86, 6.91, 23.81], [2.11, 2.98, 23.67], [6.63, 2.96, 23.63], [2.96, 1.75, 21.63], [5.84, 6.93, 21.57], [4.42, 4.32, 21.44], [8.98, 1.72, 21.37], [11.99, 6.95, 21.57], [10.49, 4.32, 21.63], [5.99, 1.76, 21.57], [8.92, 6.94, 21.58], [7.39, 4.27, 21.57], [2.11, 0.34, 23.69], [8.91, 1.68, 23.25], [6.67, 0.38, 23.74], [4.36, 1.64, 23.59], [4.37, 4.3, 23.32], [11.08, 5.6, 23.59], [8.84, 4.28, 23.69], [6.62, 5.6, 23.7], [4.47, 2.59, 20.88], [2.95, -0.04, 21.0], [5.92, 5.2, 20.88], [1.47, 2.6, 20.88], [-0.06, -0.04, 20.83], [2.94, 5.22, 20.88], [7.45, 2.58, 20.83], [5.97, -0.03, 20.99], [8.93, 5.2, 21.0], [5.88, 5.27, 1.79], [10.4, 5.27, 1.81], [3.66, 1.34, 1.81], [8.17, 1.35, 1.82], [6.97, 3.36, 4.05], [2.46, 3.36, 4.05], [9.2, 7.29, 4.07], [4.69, 7.29, 4.05], [8.07, 1.46, 6.31], [3.54, 1.48, 6.32], [10.3, 5.38, 6.3], [5.77, 5.39, 6.3], [4.58, 7.39, 8.61], [9.09, 7.38, 8.51], [2.35, 3.51, 8.61], [6.87, 3.48, 8.53], [5.8, 5.41, 10.71], [10.21, 5.52, 10.86], [3.38, 1.61, 10.96], [8.01, 1.61, 10.74], [7.6, 4.21, 13.85], [6.08, 1.54, 13.87], [9.05, 6.84, 14.02], [4.58, 4.2, 13.9], [3.09, 1.62, 14.1], [6.1, 6.86, 13.95], [10.61, 4.22, 14.01], [9.12, 1.61, 13.94], [12.13, 6.82, 13.87], [7.53, 5.98, 16.5], [6.04, 3.37, 16.41], [4.56, 0.76, 16.53], [4.53, 5.99, 16.44], [3.05, 3.4, 16.51], [1.54, 0.76, 16.51], [10.54, 6.01, 16.5], [9.05, 3.39, 16.48], [7.56, 0.76, 16.44], [2.99, -0.07, 19.07], [5.98, 5.16, 18.98], [4.5, 2.54, 19.0], [-0.01, -0.08, 18.96], [2.97, 5.17, 19.0], [1.5, 2.56, 19.0], [6.03, -0.07, 19.07], [8.99, 5.15, 19.07], [7.5, 2.54, 18.95], [8.13, 6.58, 1.81], [5.84, 7.9, 1.75], [3.64, 6.57, 1.73], [10.38, 7.89, 1.81], [5.9, 2.67, 1.73], [3.62, 3.95, 1.7], [1.4, 2.66, 1.7], [8.14, 3.94, 1.75], [9.23, 4.68, 4.03], [6.94, 5.97, 4.04], [4.71, 4.67, 4.03], [11.46, 5.98, 4.04], [7.01, 0.76, 4.04], [4.71, 2.06, 4.04], [2.48, 0.76, 4.04], [9.24, 2.06, 4.05], [1.29, 2.78, 6.32], [8.04, 4.07, 6.31], [5.8, 2.77, 6.33], [3.52, 4.07, 6.33], [3.52, 6.7, 6.32], [5.81, 0.16, 6.31], [8.03, 6.7, 6.33], [1.29, 0.15, 6.34], [2.39, 0.86, 8.65], [9.14, 2.16, 8.6], [6.86, 0.89, 8.6], [4.61, 2.13, 8.7], [4.6, 4.8, 8.61], [11.34, 6.13, 8.56], [9.13, 4.79, 8.62], [6.87, 6.1, 8.58], [8.02, 6.84, 10.86], [1.22, 0.14, 10.89], [5.75, 2.79, 10.85], [3.52, 4.17, 10.9], [1.17, 2.91, 10.91], [7.95, 4.2, 10.8], [9.16, 5.12, 13.26], [7.6, 2.43, 13.2], [6.1, -0.25, 13.3], [6.08, 5.12, 13.2], [4.54, 2.42, 13.28], [3.14, -0.07, 13.34], [3.05, 5.06, 13.27], [1.63, 2.48, 13.38], [0.16, -0.12, 13.26], [9.03, 6.87, 15.88], [7.56, 4.25, 15.78], [6.05, 1.61, 15.8], [6.04, 6.88, 15.84], [4.54, 4.24, 15.79], [3.06, 1.64, 15.94], [12.06, 6.86, 15.81], [10.57, 4.25, 15.88], [9.08, 1.64, 15.84], [4.52, 0.78, 18.42], [7.49, 6.03, 18.4], [6.0, 3.41, 18.32], [1.5, 0.8, 18.39], [4.48, 6.03, 18.34], [3.0, 3.43, 18.38], [7.52, 0.79, 18.34], [10.49, 6.04, 18.4], [9.01, 3.42, 18.37], [7.5, -0.69, 10.84]]}, "notes_on_the_results": {"doubts": ["For S in place of Si, with one Si vacancy, at the interface: at its highest point in either direction the two sides have sheared by 0.5 Å, which one defect couldn't do to a wide interface, so that barrier may depend on the cell's width."]}, "run_times": ["search for forms and paths on the learned potential PET-MAD (143 atoms): 1,528 s on 16 vCPUs (AMD EPYC).", "r²SCAN relaxations of forms, paths and saddles in the DFT code, 13 runs (143 atoms): 8 to 140 s each on one H100.", "force constants on the learned potential PET-MAD, from which DFT's optimiser starts, 9 runs (143 atoms): 56 to 345 s each on 8 vCPUs (AMD EPYC, Intel Xeon).", "search for forms and paths on the learned potential PET-MAD, 14 runs (80 to 143 atoms): 2 to 777 s each on 8 vCPUs (AMD EPYC, Intel Xeon).", "r²SCAN single point, with a search for lower electronic states, in the DFT code, 10 runs (143 to 432 atoms): 28 to 51 s each on one H100.", "PBEsol stresses of the perfect crystal, for its lattice, in the DFT code (3 atoms): 22 s on 16 vCPUs (AMD EPYC).", "PBEsol single point, with a search for lower electronic states, in the DFT code, 6 runs (143 to 432 atoms): 18 to 29 s each on one H100.", "RPBE stresses of the perfect crystal, for its lattice, in the DFT code (3 atoms): 25 s on 16 vCPUs (AMD EPYC).", "RPBE single point, with a search for lower electronic states, in the DFT code, 6 runs (143 to 432 atoms): 18 to 36 s each on one H100.", "r²SCAN single point, with a search for lower electronic states, in the DFT code (144 atoms): 33 s on one H200.", "PBEsol single point, with a search for lower electronic states, in the DFT code (144 atoms): 19 s on one H200.", "RPBE single point, with a search for lower electronic states, in the DFT code (144 atoms): 27 s on one H200.", "r²SCAN relaxations of forms, paths and saddles in the DFT code, 3 runs (80 atoms): 266 to 458 s each on 8 vCPUs (AMD EPYC 9755).", "r²SCAN single point, with a search for lower electronic states, in the DFT code, 8 runs (80 to 81 atoms): 194 to 336 s each on 8 vCPUs (AMD EPYC, AMD EPYC 9755, Intel Xeon).", "PBEsol single point, with a search for lower electronic states, in the DFT code, 5 runs (80 to 81 atoms): 75 to 244 s each on 8 vCPUs (AMD EPYC, AMD EPYC 9755, Intel Xeon).", "RPBE single point, with a search for lower electronic states, in the DFT code, 5 runs (80 to 81 atoms): 96 to 216 s each on 8 vCPUs (AMD EPYC, AMD EPYC 9755).", "r²SCAN relaxation (80 atoms): 57 s on 8 vCPUs (Intel Xeon).", "r²SCAN relaxation (431 atoms): 17 s on one H100."]}